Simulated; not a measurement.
{"title": "A surface atom desorbs with its end groups (the surface: bare InP(110); the earlier steps: 3 × HCl on one In; what leaves with it: Cl₃; the atom: In)", "sort": "a surface atom desorbs with its end groups", "series": [{"series": "A surface atom desorbs with its end groups (the earlier steps: 3 × HCl on one cation; what leaves with it: Cl₃)", "what_changes": "the surface and its site", "here": "bare InP(110); In"}, {"series": "A surface atom desorbs with its end groups (the surface: bare InP(110); the earlier steps: 3 × HX on one In; what leaves with it: X₃; the atom: In)", "what_changes": "the halogen X", "here": "Cl"}], "method": "The structures were to be converged with r²SCAN+rVV10 on a slab, in the DFT code, after any search for them with a learned potential.", "no_result": "The step wasn't searched, since the product of the earlier step *InCl₂ + *P + HCl(g) → *InCl₂–Cl + *P–H rearranged as it relaxed. ", "run_times": ["search for the lowest product with the learned potential PET-MAD and D3(BJ), 4 runs (62 to 66 atoms): 73 to 162 s each on 16 vCPUs (AMD EPYC, Intel Xeon).", "r²SCAN+rVV10 relaxation, with the learned potential PET-MAD choosing the steps, 7 runs (60 to 66 atoms): 28 to 80 s each on 16 vCPUs (AMD EPYC, Intel Xeon).", "r²SCAN+rVV10 single point, with a search for lower electronic states, 7 runs (60 to 66 atoms): 65 to 104 s each on 16 vCPUs (AMD EPYC, Intel Xeon).", "r²SCAN+rVV10 relaxation of a molecule in the DFT code, with the learned potential PET-MAD choosing the steps (2 atoms): 11 s on 8 vCPUs (AMD EPYC).", "r²SCAN+rVV10 single point of a molecule in the DFT code, with a search for lower electronic states (2 atoms): 14 s on 8 vCPUs (AMD EPYC)."]}